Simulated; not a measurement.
{"formula": "Ba2AcAg5Se6", "space_group": "C2/m", "property": "Bader charges", "method": {"name": "r²SCAN+rVV10, with Bader's analysis of the density", "program": "our DFT code", "known_error": "In our tests on over 100 crystals, our DFT code's and VASP's mean charges of an element differed by 0.01 e in the median, and by about 0.3 e at most, in perchlorates, where our DFT code's match a calculation with all the electrons."}, "notes": ["Sites are numbered by element in the order of the structure's list, and are given only where an element's atoms differ by 0.05 e or more.", "A Bader charge is not an oxidation state: in a salt it's usually smaller, and in an alloy it also counts how the atoms share the space.", "Our own script averages the atoms' charges, and gives any maximum of the density on a bond between two like atoms of a non-metal or metalloid to those atoms.", "The values leave out spin–orbit coupling.", "The remaining notes are on the crystal's structure and ground state.", "r²SCAN+rVV10 puts Cu's and Ag's filled d levels too high, so such a compound's gap is typically 0.6 to 1.1 eV too narrow, and can close."], "values": {"mean_charges_e": {"Ag": 0.24, "Ba": 1.46, "Ac": 1.96, "Se": -1.01}, "charges_of_unlike_sites_e": {"Ag1": 0.23, "Ag2": 0.2, "Ag3": 0.28, "Se1": -1.25, "Se2": -0.79, "Se3": -1.0}, "mean_basin_volumes_Å3": {"Ag": 21.0, "Ba": 27.4, "Ac": 24.8, "Se": 31.0}}, "structure": {"cell": {"a": 14.365, "b": 4.461, "c": 11.576, "beta": 92.89}, "sites": [["Ag", "2a", 0, 0, 0], ["Ag", "4i", 0.0261, 0, 0.2513], ["Ag", "4i", 0.3672, 0, 0.0284], ["Ba", "4i", 0.2469, 0, 0.7174], ["Ac", "2d", 0, 0.5, 0.5], ["Se", "4i", 0.1412, 0, 0.4446], ["Se", "4i", 0.1628, 0, 0.0948], ["Se", "4i", 0.4196, 0, 0.2492]], "relaxed_in": "r²SCAN+rVV10", "starting_structure": "a guess, made by putting other elements into another crystal's structure, and relaxing or resizing it with learned potentials"}, "ground_state": {"method": "r²SCAN+rVV10", "program": "our DFT code", "energy_above_hull_meV_per_atom": 0, "magnetic_order": "none"}, "run_times": {"this_property": ["Our DFT code, r²SCAN+rVV10 single point with Bader charges (14 atoms, 108 k-points): 25 s on 16 vCPUs (Intel Xeon)."]}}